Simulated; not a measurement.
{"series": "The cleavage of fcc crystals on (1 1 1), with Ir on their sites, 1 in 4 cells", "what_changes": "the crystal", "about": "These values are gathered from the members' own records, and the series may have further members that aren't given here. A pair of members is compared in the methods that have both. The methods disagree on it if two put it in opposite orders, each by more than any stated margin, and it's otherwise too close to tell if one is within that margin. Signs are counted likewise. A percentage is null where the mean size is within the margin. Agreement between methods doesn't show that they're right.", "quantities": [{"quantity": "the change in the relaxed work of separation, in eV for each guest", "methods_and_checks": ["The work of separation is the energy to part the crystal at a cut, per unit area, and so is the sum of the two new faces' energies. The rigid one moves the two sides apart with no atom relaxed, and the traction is its slope with the opening. The relaxed work's change for each guest is the guest's energy on the new face less that in the crystal, which is the segregation energy in Rice and Wang's theory of embrittlement. A negative one weakens the crystal. The number of guests is fixed, as in a fast fracture, and every cell is neutral. r²SCAN relaxed a member in VASP 6.6.1 (a patched build), and any other functional is a single point on its structures, strained to its own lattice but for HSE06 and r²SCAN+rVV10. On the cases calculated so far, the main method missed its check against published measurements, most of them taken from abstracts or at second hand: against solutes' measured enthalpies of segregation to elements' surfaces, the sign was right in 63 of 69. The size was off by 85% (0.33 eV) at the median of 30, and typically 1.7 times the measured one, and the order was right in 87% of the pairs whose measurements differ by over 30%."], "members": [{"member": "Al", "r2SCAN": 0.22, "PBEsol": 0.31, "RPBE": 0.22, "r2SCAN+rVV10": 0.28}, {"member": "Cu", "r2SCAN": 0.28, "PBEsol": 0.32, "RPBE": 0.34, "r2SCAN+rVV10": 0.33}, {"member": "Rh", "r2SCAN": 0.12, "PBEsol": 0.11, "RPBE": 0.13, "r2SCAN+rVV10": 0.12}], "agreement": {"margin": 0.03, "all methods": {"on_each_member's_sign": {"agree": 3, "disagree": 0}, "on_each_pair's_order": {"agree": 2, "disagree": 0, "too_close_to_tell": 1}}, "PBEsol against r2SCAN": {"on_each_member's_sign": {"agree": 3, "disagree": 0}, "on_each_pair's_order": {"agree": 2, "disagree": 0, "too_close_to_tell": 1}, "mean_difference": 0.04, "mean_absolute_difference_as_percent_of_the_mean_size": 22.6, "mean_absolute_difference_in_changes_between_members_as_percent_of_their_mean_size": 62.5}, "RPBE against r2SCAN": {"on_each_member's_sign": {"agree": 3, "disagree": 0}, "on_each_pair's_order": {"agree": 3, "disagree": 0}, "mean_difference": 0.0233, "mean_absolute_difference_as_percent_of_the_mean_size": 11.3, "mean_absolute_difference_in_changes_between_members_as_percent_of_their_mean_size": 37.5}, "r2SCAN+rVV10 against r2SCAN": {"on_each_member's_sign": {"agree": 3, "disagree": 0}, "on_each_pair's_order": {"agree": 3, "disagree": 0}, "mean_difference": 0.0367, "mean_absolute_difference_as_percent_of_the_mean_size": 17.7, "mean_absolute_difference_in_changes_between_members_as_percent_of_their_mean_size": 37.5}}}, {"quantity": "the change in the peak of the rigid traction, in per cent", "methods_and_checks": ["The work of separation is the energy to part the crystal at a cut, per unit area, and so is the sum of the two new faces' energies. The rigid one moves the two sides apart with no atom relaxed, and the traction is its slope with the opening. The relaxed work's change for each guest is the guest's energy on the new face less that in the crystal, which is the segregation energy in Rice and Wang's theory of embrittlement. A negative one weakens the crystal. The number of guests is fixed, as in a fast fracture, and every cell is neutral. r²SCAN relaxed a member in VASP 6.6.1 (a patched build), and any other functional is a single point on its structures, strained to its own lattice but for HSE06 and r²SCAN+rVV10. On the cases calculated so far, the main method missed its check against published measurements, most of them taken from abstracts or at second hand: against solutes' measured enthalpies of segregation to elements' surfaces, the sign was right in 63 of 69. The size was off by 85% (0.33 eV) at the median of 30, and typically 1.7 times the measured one, and the order was right in 87% of the pairs whose measurements differ by over 30%."], "members": [{"member": "Al", "r2SCAN": 22.7, "PBEsol": 28.4, "RPBE": 26.2, "r2SCAN+rVV10": 23.0}, {"member": "Cu", "r2SCAN": 11.9, "PBEsol": 12.3, "RPBE": 17.5, "r2SCAN+rVV10": 11.6}, {"member": "Rh", "r2SCAN": 4.0, "PBEsol": 3.4, "RPBE": 4.6, "r2SCAN+rVV10": 3.7}], "agreement": {"margin": 1.0, "all methods": {"on_each_member's_sign": {"agree": 3, "disagree": 0}, "on_each_pair's_order": {"agree": 3, "disagree": 0}}, "PBEsol against r2SCAN": {"on_each_member's_sign": {"agree": 3, "disagree": 0}, "on_each_pair's_order": {"agree": 3, "disagree": 0}, "mean_difference": 1.83, "mean_absolute_difference_as_percent_of_the_mean_size": 17.4, "mean_absolute_difference_in_changes_between_members_as_percent_of_their_mean_size": 33.7}, "RPBE against r2SCAN": {"on_each_member's_sign": {"agree": 3, "disagree": 0}, "on_each_pair's_order": {"agree": 3, "disagree": 0}, "mean_difference": 3.23, "mean_absolute_difference_as_percent_of_the_mean_size": 25.1, "mean_absolute_difference_in_changes_between_members_as_percent_of_their_mean_size": 26.7}, "r2SCAN+rVV10 against r2SCAN": {"on_each_member's_sign": {"agree": 3, "disagree": 0}, "on_each_pair's_order": {"agree": 3, "disagree": 0}, "mean_difference": -0.1, "mean_absolute_difference_as_percent_of_the_mean_size": 2.3, "mean_absolute_difference_in_changes_between_members_as_percent_of_their_mean_size": 3.2}}}]}